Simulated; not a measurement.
{"formula": "Fr2AgAsBr6", "space_group": "Fm-3m", "property": "effective masses", "method": {"name": "r²SCAN+rVV10 without spin–orbit coupling or phonons, as the bare bands' conductivity masses, averaged over each edge's carriers at 300 K", "program": "The DFT code and BoltzTraP2 26.3.1", "known_error": "In our tests against HSE06 with spin–orbit coupling, r²SCAN's mean masses were 8% off for the electrons of 12 semiconductors and 13% off for the holes of nine, which were mostly too light."}, "notes": ["The distance to the next band is the least at one k-point, among the states within 0.1 eV of the edge.", "Spin–orbit coupling on its heavy atoms can change the masses markedly.", "The remaining notes are on the crystal's structure and ground state.", "Nearly all the compounds of Fr from which the hull is built are copies of like elements' compounds, so a missing competing phase is likelier than usual.", "r²SCAN+rVV10 puts Cu's and Ag's filled d levels too high, so such a compound's gap is typically 1 to 2 eV too narrow, and can close."], "values": {"electron_mass_mₑ": 0.27, "electron_density_of_states_mass_mₑ": 0.67, "effective_density_of_conduction_states_at_300_K_per_cm3": 1.4e+19, "conduction_bottom_at": "L", "distance_to_the_next_conduction_band_eV": 2.26, "hole_mass_mₑ": 0.38, "hole_density_of_states_mass_mₑ": 1.1, "effective_density_of_valence_states_at_300_K_per_cm3": 2.8e+19, "valence_top_at": "X", "distance_to_the_next_valence_band_eV": 0.75}, "structure": {"cell": {"a": 10.913}, "sites": [["Fr", "8c", 0.25, 0.25, 0.25], ["Ag", "4a", 0, 0, 0], ["As", "4b", 0.5, 0.5, 0.5], ["Br", "24e", 0.2562, 0, 0]], "relaxed_in": "r²SCAN+rVV10", "starting_structure": "a guess, made by putting other elements into another crystal's structure, with its cell estimated from like compounds, by learned potentials and a fit to DFT's volumes"}, "ground_state": {"method": "r²SCAN+rVV10", "program": "dft", "energy_above_hull_meV_per_atom": 0, "magnetic_order": "none"}, "run_times": {"this_property": ["r²SCAN+rVV10 single point with band energies (10 atoms, 3×3×3 k-mesh, bands at 16 k-points): 14 s on 4 vCPUs (Intel Xeon).", "r²SCAN+rVV10 single point with band energies, 5 runs (10 atoms, 3×3×3 k-mesh): from 7 s (bands at 81 k-points) to 41 s (bands at 320 k-points) on 16 vCPUs, summing to 2.5 min.", "BoltzTraP2, band interpolation and Boltzmann transport (10 atoms, 2 bands, 423 irreducible k-points): 7 s on 4 vCPUs (Intel Xeon).", "Together these used 41 vCPU-minutes."]}}